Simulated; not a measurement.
{"formula": "Sr4RhCl3", "space_group": "P2/c", "property": "orbital make-up of the electronic states", "method": {"name": "r²SCAN+rVV10, with Löwdin's projections of the states", "program": "our DFT code", "known_error": "In our tests on 61 crystals, our DFT code and VASP agreed within 0.05 eV on a centre and 1 point on a share nine times in ten, but another choice of orbitals often changes a share by 10 to 60% of itself, and typically moves a centre by 0.1 eV, or by 0.3 for an early metal's d and 0.7 for a metal's p."}, "notes": ["Our DFT code projects the states on free atoms' orbitals, made orthogonal by Löwdin's method, and our own script averages over energy, so counts and shares are approximate.", "A shell's centre is the mean energy of the middle 80% of its filled states, over all its element's atoms, and its marks are the means around their 10% and 90% points. Its count includes its share of the bonds, so a formally empty shell has one too.", "Energies are from the Fermi level, and states are counted down to −12 eV, or −17 for Cl 3p. A shell may have gaps between its marks, so its centre is a mean and needn't be a level. Weight in a distant band can pull a mark far out, and the centre too.", "Densities of states are of both spins, and are converged to about 5%, except beside narrow peaks and in dips. Those at the Fermi level are averaged over about 0.1 eV, so beside a steep edge they take in its tail.", "The rest of the states lies in shells that aren't named, such as most elements' outer s, or in no orbital, as between the atoms. Most metals' empty p shells aren't projected on, so their neighbours' counts and shares take in part of that weight.", "The empty d shell of Sr is projected on for the shares, and not for the counts.", "The d shell of Sr is wide enough to take in part of the neighbours' states, so its weight at the Fermi level can be too high."], "caution": "The crystal's structure or ground state is in some doubt; see the notes after the results.", "structure": {"cell": {"a": 7.43, "b": 9.303, "c": 7.411, "beta": 107.52}, "sites": [["Sr", "4g", 0.2332, 0.0973, 0.4909], ["Sr", "4g", 0.2298, 0.3474, 0.9644], ["Rh", "2e", 0, 0.88, 0.25], ["Cl", "2e", 0, 0.4041, 0.25], ["Cl", "2f", 0.5, 0.1709, 0.25], ["Cl", "2f", 0.5, 0.5575, 0.25]], "relaxed_in": "r²SCAN+rVV10", "starting_structure": "a guess, made by putting other elements into a known structure and scaling its cell"}, "values": {"filled_shells": {"Rh 4d": {"electrons_per_atom": 9.1, "centre_eV": -1.95, "lower_mark_eV": -2.3, "upper_mark_eV": -1.7}, "Cl 3p": {"electrons_per_atom": 5.8, "centre_eV": -6.62, "lower_mark_eV": -7.1, "upper_mark_eV": -6.0}}, "states_at_the_fermi_level_per_eV_per_atom": 0.19, "mean_states_per_eV_per_atom_in_ranges_from_the_fermi_level": {"−1.5 to 0 eV": 0.17, "−0.3 to 0 eV": 0.4, "0 to 0.3 eV": 0.45, "0 to 1.5 eV": 0.55}, "shares_at_the_fermi_level_percent": {"Sr 4d": 62, "Cl 3p": 4, "Rh 4d": 2, "the rest": 33}, "states_at_the_fermi_level_per_eV_per_atom_of_its_element": {"Sr 4d": 0.24, "Rh 4d": 0.027, "Cl 3p": 0.02}}, "ground_state": {"method": "r²SCAN+rVV10", "program": "our DFT code", "energy_above_hull_meV_per_atom": 80, "magnetic_order": "none"}, "notes_on_the_results": {"notes": ["Within 1.5 eV of the Fermi level the density of states, per eV and atom and averaged over about 0.1 eV, is highest (0.99) at the upper end of that range. Unaveraged, it is under 0.002, as in a gap or a very light band, from about −1.43 to −0.93 eV.", "The remaining notes are on the crystal's structure and ground state.", "The crystal's relaxation moved far from the starting structure.", "The ground state's bands, in r²SCAN+rVV10, touch or overlap only slightly, and that functional can close a real gap."]}, "run_times": {"this_property": ["Our DFT code, r²SCAN+rVV10 single point with density of states, 2 runs (16 atoms, 100 k-points, 700-point k-mesh for the density of states): 1.7 to 2.3 min each on 16 vCPUs (Intel Xeon).", "Of these, the runs added for the analysis of the shells (methods run: r²SCAN+rVV10) used 28 vCPU-minutes.", "Of these, the runs added for the analysis of the Fermi level (methods run: r²SCAN+rVV10) used 37 vCPU-minutes.", "A calculation may also rest on runs that weren't added for it."]}}